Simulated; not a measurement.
{"series": "Wet etching by H₃O⁺ (hydrolysis), with 3 further water molecules: Ge–OGe(OH)₃, with OH or F on the centre", "what_changes": "the number of F groups on the centre", "about": "These values are gathered from the members' own records, and the series may have further members that aren't given here. A pair of members is compared in the methods that have both. The methods disagree on it if two put it in opposite orders, each by more than any stated margin, and it's otherwise too close to tell if one is within that margin. Signs are counted likewise. A percentage is null where the mean size is within the margin. Agreement between methods doesn't show that they're right.", "quantities": [{"quantity": "the free-energy barrier at 25 °C, in kJ/mol, as the largest rise from the separate reactants, their complex or an intermediate", "methods_and_checks": ["Each cluster is a free molecule, whose name gives the bond that breaks after a dash, or as atoms 1 and 2 of its SMILES, and one step's rate isn't a film's etch rate. The functionals' values are def2-TZVPD single points by PySCF 2.15.1, in SMD water unless another continuum is named, on B3LYP-D4's structures, which a learned potential proposed, and with B3LYP-D4's vibrations. Any CCSD(T) is Psi4 1.11's DLPNO, with MP2's correction to the basis limit and ωB97M-V's solvation. The separate reactants are the cluster alone, and the etchant with its waters, each at 1 mol/L but for water, which is pure. Every method's barrier is along the path whose top is the lowest found by ωB97M-V, though it may start from a minimum beside that path, and every method's highest free energy is on that same path, which needn't be the lowest by the other methods. These calculations missed their check against measurements. ωB97M-V's barriers are 13 kJ/mol (17%) off on average for molecules in water, and order 49 of 53 clearly different pairs rightly, but its differences are about as far off as the measured ones are large. Against films' etch rates it's 27 kJ/mol (30%) off for Si, Ge and their compounds, and 44 (54%) too low for metals' oxides. It orders only 24 of 35 clear pairs of films rightly, and wrongly makes nitride faster than silica in dilute HF, and Ge slower than Si in H₂O₂.", "H₃O⁺ has to stay beside the bond, and one of its own few waters attacks, so its barrier is probably higher than in a bath. ", "Water's own path also runs in such a bath, so a barrier above water's doesn't mean that this etchant slows the step."], "members": [{"member": "Ge(OH)₃–OGe(OH)₃", "note": "Associative.", "PBE0-D3(BJ)": 52.9, "r²SCAN-D4": 45.9, "LC-ωPBE-D3(BJ)": 58.8, "ωB97M-V in C-PCM": 66.8}, {"member": "Ge(OH)₂F–OGe(OH)₃", "note": "Associative.", "PBE0-D3(BJ)": 45.9, "r²SCAN-D4": 42.4, "LC-ωPBE-D3(BJ)": 53.7, "ωB97M-V in C-PCM": 61.0}, {"member": "Ge(OH)F₂–OGe(OH)₃", "note": "Associative.", "PBE0-D3(BJ)": 57.7, "r²SCAN-D4": 46.6, "LC-ωPBE-D3(BJ)": 60.3, "ωB97M-V in C-PCM": 65.3}]}, {"quantity": "the path's highest free energy above the separate reactants at 25 °C, in kJ/mol", "methods_and_checks": ["Each cluster is a free molecule, whose name gives the bond that breaks after a dash, or as atoms 1 and 2 of its SMILES, and one step's rate isn't a film's etch rate. The functionals' values are def2-TZVPD single points by PySCF 2.15.1, in SMD water unless another continuum is named, on B3LYP-D4's structures, which a learned potential proposed, and with B3LYP-D4's vibrations. Any CCSD(T) is Psi4 1.11's DLPNO, with MP2's correction to the basis limit and ωB97M-V's solvation. The separate reactants are the cluster alone, and the etchant with its waters, each at 1 mol/L but for water, which is pure. Every method's barrier is along the path whose top is the lowest found by ωB97M-V, though it may start from a minimum beside that path, and every method's highest free energy is on that same path, which needn't be the lowest by the other methods. These calculations missed their check against measurements. ωB97M-V's barriers are 13 kJ/mol (17%) off on average for molecules in water, and order 49 of 53 clearly different pairs rightly, but its differences are about as far off as the measured ones are large. Against films' etch rates it's 27 kJ/mol (30%) off for Si, Ge and their compounds, and 44 (54%) too low for metals' oxides. It orders only 24 of 35 clear pairs of films rightly, and wrongly makes nitride faster than silica in dilute HF, and Ge slower than Si in H₂O₂.", "H₃O⁺ has to stay beside the bond, and one of its own few waters attacks, so its barrier is probably higher than in a bath. ", "Water's own path also runs in such a bath, so a barrier above water's doesn't mean that this etchant slows the step."], "members": [{"member": "Ge(OH)₃–OGe(OH)₃", "PBE0-D3(BJ)": 52.9, "r²SCAN-D4": 45.9, "LC-ωPBE-D3(BJ)": 58.8, "ωB97M-V in C-PCM": 66.8}, {"member": "Ge(OH)₂F–OGe(OH)₃", "PBE0-D3(BJ)": 45.9, "r²SCAN-D4": 42.4, "LC-ωPBE-D3(BJ)": 53.7, "ωB97M-V in C-PCM": 61.0}, {"member": "Ge(OH)F₂–OGe(OH)₃", "PBE0-D3(BJ)": 57.7, "r²SCAN-D4": 46.6, "LC-ωPBE-D3(BJ)": 60.3, "ωB97M-V in C-PCM": 65.3}]}]}